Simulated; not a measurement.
{"formula": "Ra2MoO3F4", "space_group": "Cc", "property": "orbital make-up of the electronic states", "method": {"name": "r²SCAN, with Löwdin's projections of the states", "program": "our DFT code", "known_error": "In our tests on 61 crystals, our DFT code and VASP agreed within 0.05 eV on a centre and 1 point on a share nine times in ten, but another choice of orbitals often changes a share by 10 to 60% of itself, and typically moves a centre by 0.1 eV, or by 0.3 for an early metal's d and 0.7 for a metal's p."}, "notes": ["Our DFT code projects the states on free atoms' orbitals, made orthogonal by Löwdin's method, and our own script averages over energy, so counts and shares are approximate.", "A shell's centre is the mean energy of the middle 80% of its filled states, over all its element's atoms, and its marks are the means around their 10% and 90% points. Its count includes its share of the bonds, so a formally empty shell has one too.", "What a shell has below the lowest energy that is counted, as in the 2s bands of N, O and F, is left out, so its count can be short.", "Energies are from the valence-band top, and states are counted down to −12 eV. A shell may have gaps between its marks, so its centre is a mean and needn't be a level. Weight in a distant band can pull a mark far out, and the centre too.", "The shares of the highest filled and the lowest empty state are means over any states that are degenerate with them. Those within 0.3 eV can differ, since a flatter band nearby can outweigh that state.", "The rest of the states lies in shells that aren't named, such as most elements' outer s, or in no orbital, as between the atoms. Most metals' empty p shells aren't projected on, so their neighbours' counts and shares take in part of that weight.", "The empty d shell of Ra is projected on for the shares, and not for the counts.", "The d shell of Ra is wide enough to take in part of the neighbours' states, so its weight in the filled states can be too high.", "The values leave out spin–orbit coupling.", "The remaining notes are on the crystal's structure and ground state.", "Nearly all the compounds of Ra from which the hull is built are copies of like elements' compounds, so a missing competing phase is likelier than usual.", "In a wide-gap oxide of Ti, V, Nb, Ta, Mo or W, the gap in r²SCAN is typically 0 to 15% below the measured edge of absorption, by our tests."], "structure": {"cell": {"a": 11.693, "b": 9.65, "c": 7.334, "beta": 126}, "sites": [["Ra", "4a", 0, 0.1189, 0], ["Ra", "4a", 0.205, 0.3219, 0.6786], ["Mo", "4a", 0.3809, 0.0324, 0.561], ["O", "4a", 0.0522, 0.413, 0.1784], ["O", "4a", 0.2841, 0.178, 0.4011], ["O", "4a", 0.3673, 0.055, 0.7931], ["F", "4a", 0.1871, 0.0791, 0.888], ["F", "4a", 0.3161, 0.4656, 0.0589], ["F", "4a", 0.4521, 0.1673, 0.1761], ["F", "4a", 0.4982, 0.3489, 0.8756]], "relaxed_in": "r²SCAN", "starting_structure": "a guess, made by putting other elements into another crystal's structure, with its cell estimated from like compounds, by learned potentials and a fit to DFT's volumes"}, "values": {"filled_shells": {"Mo 4d": {"electrons_per_atom": 3.3, "centre_eV": -3.58, "lower_mark_eV": -4.8, "upper_mark_eV": -2.0}, "O 2p": {"electrons_per_atom": 4.8, "centre_eV": -1.74, "lower_mark_eV": -4.2, "upper_mark_eV": -0.2}, "F 2p": {"electrons_per_atom": 5.8, "centre_eV": -1.46, "lower_mark_eV": -3.6, "upper_mark_eV": -0.5}}, "shares_within_0.3_eV_of_the_valence_band_top_percent": {"O 2p": 58, "F 2p": 37, "Ra 6d": 1, "the rest": 3}, "shares_within_0.3_eV_of_the_conduction_band_bottom_percent": {"Mo 4d": 63, "O 2p": 28, "F 2p": 4, "Ra 6d": 2, "the rest": 4}, "shares_of_the_highest_filled_state_percent": {"O 2p": 90, "F 2p": 8, "Ra 6d": 1, "the rest": 1}, "shares_of_the_lowest_empty_state_percent": {"Mo 4d": 65, "O 2p": 25, "F 2p": 5, "Ra 6d": 1, "the rest": 4}}, "ground_state": {"method": "r²SCAN", "program": "our DFT code", "energy_above_hull_meV_per_atom": 0, "magnetic_order": "none"}, "run_times": {"this_property": ["Our DFT code, r²SCAN single point with density of states, 2 runs (20 atoms, 80 k-points, 640-point k-mesh for the density of states): 2.2 to 3.7 min each on 16 vCPUs (Intel Xeon).", "Of these, the runs added for the analysis of the shells (methods run: r²SCAN) used 35 vCPU-minutes.", "Of these, the runs added for the analysis of the band edges (methods run: r²SCAN) used 59 vCPU-minutes.", "A calculation may also rest on runs that weren't added for it."]}}